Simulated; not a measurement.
{"material": "Pmmn CuTe(001) on P4mm PbTiO₃(100)", "family": "metals on semiconductors and insulators", "design": {"substrate": "PbTiO3", "film": "CuTe", "fit": 1}, "method": "One abrupt interface between two stoichiometric slabs in vacuum, at 0 K, with the film strained to the substrate. Indices are on the axes of each space group's standard setting. Each crystal was relaxed beforehand in r²SCAN+rVV10 in VASP. The learned potential PET-MAD ranked its faces and endings, and with D3 chose the arrangement, and but for magnetic metals and some other magnets set the film's thinning and inner displacements and each slab's far face, which DFT holds as they are. r²SCAN+rVV10 in our DFT code (PAW, 480 eV, dipole correction) relaxed up to 6 Å on each side of the interface, and the same atoms of each slab alone, for up to three pairs of endings. The values are those of the pair with the highest work of separation less the cost of its two cuts, which is the potential's less what the bare slabs gain in DFT. Band edges are those of the unstrained bulk crystals in HSE06, plus any spin–orbit shift from r²SCAN in VASP, lined up by the atoms' potentials in each slab's middle, and followed to the interface along any field there.", "check_against_measurements": {"summary": "The barriers were compared with published measurements on 249 pairs, whatever face was measured and with a pair's two barriers related by its measured gap, and were 0.45 eV off for electrons and 0.53 for holes (root mean square), with the largest misses on wide gaps. Their differences between two substrates under one metal beat predicting none, though for electrons only narrowly without the gaps of over 5 eV, but those between two metals on one substrate didn't: they were 0.44 eV off against 0.38, though 70% of those measured at 0.2 eV or more had the right sign. The works were compared with those of 62 pairs, mostly from liquid drops on ceramics or glass and then raised by 28% (the median by which the solid metals' calculated surface energies exceed their liquids' measured surface tensions), and were 0.76 J/m² too high on average, most of all on nitrides, SiC and diamond, and their differences were worse than predicting none (1.04 against 0.54 J/m²). The dipole is unchecked. Where two metals' barriers were calculated to differ by 0.65 eV or more, the measured difference was typically a third of that, so a ranking of metals is the calculation's, and may not hold in real contacts. The 25 electron barriers that were calculated at 0.6 eV or less, with 1.5 eV or more for holes, were 0.5 eV too low on average. About a fifth of the library was added after this comparison: most of its magnets, ordered alloys and semimetals, every crystal of over 24 atoms, and those with Pr, Nd or a noble gas. Eleven electron barriers with those metals, seven of them Cr's, were then 0.77 eV off, or 0.43 without Cr on BN, which was 2.2 eV too low. Three more were stopped unfinished.", "properties": {"electron barrier": {"bar": "missed, with an error in a change of substrate of 0.63 eV, against a bar of 0.40 and 1.31 for predicting no change", "least_change_taken_as_resolved": "0.65 eV"}, "hole barrier": {"bar": "missed, with an error in a change of substrate of 0.80 eV, against a bar of 0.40 and 1.71 for predicting no change", "least_change_taken_as_resolved": "0.8 eV"}}, "failed": {"a barrier's change between two metals on one substrate": "an error of 0.44 eV, against a bar of 0.40 and 0.38 for predicting no change", "work of separation": "an error in a change of 1.04 J/m², against a bar of 0.45 and 0.54 for predicting no change"}}, "warnings": ["Nothing tests how far the two crystals would react in time, or whether this interface could be grown. Other faces, endings or oxygen contents can give very different values."], "caution": "Some of these results are doubtful; see the notes after them.", "substrate": {"formula": "PbTiO3", "space_group": "P4mm", "lattice_lengths_A": [3.895, 3.895, 4.133], "face": "(100)", "cells_in_the_ending": 1, "outer_planes_before_relaxing": "TiO₂, PbO at 1.9 Å", "on_the_relaxed_bare_face": "each element's outermost atom lies at a depth of 0.0 Å for O, 0.2 Å for Ti and 1.8 Å for Pb", "hse06_gap_eV": 2.86, "r2scan_rvv10_gap_without_spin_orbit_coupling_eV": 2.0, "spin_orbit_coupling_included": true, "bare_ionisation_energy_eV": 6.12, "bare_electron_affinity_eV": 3.27}, "film": {"formula": "CuTe", "space_group": "Pmmn", "lattice_lengths_A": [3.195, 3.984, 7.101], "face": "(001)", "cells_in_the_ending": 1, "outer_planes_before_relaxing": "Te, Cu at 1.7 Å, Cu at 2.2 Å", "on_the_relaxed_bare_face": "each element's outermost atom lies at a depth of 0.0 Å for Te and 1.7 Å for Cu", "note": "The lattice lengths are the unstrained crystal's, and the bare levels the strained film's.", "bare_work_function_eV": 4.54}, "fit": "4 cells of CuTe(001) on 3 of PbTiO₃(100), with [010] along [010], in 48.3 Å² and 107 atoms; the film is strained by −2.2% and −3.0% in the plane and +2.6% along its normal", "values": {"electron_barrier_eV": 1.82, "hole_barrier_eV": 1.04, "work_of_separation_J_per_m2": 0.41, "shortest_distance_across_A": 3.22, "interface_dipole_eV": -0.54}, "standard_errors": {}, "definitions": {"electron_barrier_eV": "The substrate's conduction edge less the Fermi level.", "hole_barrier_eV": "The Fermi level less the substrate's valence edge.", "work_of_separation_J_per_m2": "The energy to part the interface into two relaxed slabs, with the film still strained.", "shortest_distance_across_A": "The shortest distance between an atom of the substrate and one of the film.", "interface_dipole_eV": "How far joining raises the film's levels against the substrate's, from where a common vacuum level puts them."}, "search": ["the learned potential PET-MAD, with D3's dispersion, relaxed 32 placings of 2 pairs of endings, and has a work of separation of 0.45 J/m² for this one", "PbTiO₃ ends, before relaxing and in one cell of its face, in TiO₂, PbO at 1.9 Å", "CuTe ends, before relaxing and in one cell of its face, in Te, Cu at 1.7 Å, Cu at 2.2 Å"], "other_endings": ["in the same DFT with PbTiO₃ ending in PbO, TiO₂ at 1.9 Å, which ranks 0.05 J/m² behind: electron barrier 2.13 eV, hole barrier 0.73 eV, dipole +0.13 eV and work of separation 0.36 J/m², with a bare ionisation energy of 5.13 eV for PbTiO₃ and Te–O nearest across (its joined cell's furthest atom, of Pb, moved 0.20 Å)"], "bonding": "shortest distance across 3.22 Å (Te–O, the film's atom first); contacts within 1.17 times their covalent radii and 0.7 Å of both atoms' shortest: Te–Ti 6.2 per nm² at 3.23–3.44 Å", "structure": {"cell_A": [[3.895, 0.0, 0.0], [0.0, 12.399, 0.0], [0.0, 0.0, 44.8]], "symbols": "Pb O Ti O O Pb O Ti O O Pb O Ti O O Pb O Ti O O Pb O Ti O O Pb O Ti O O Pb O Ti O O Pb O Ti O O Pb O Ti O O Pb O Ti O O Pb O Ti O O Pb O Ti O O Pb O Ti O O Pb O Ti O O Pb O Ti O O Te Cu Cu Te Te Cu Cu Te Te Cu Cu Te Te Cu Cu Te Te Cu Cu Te Te Cu Cu Te Te Cu Cu Te Te Cu Cu Te", "substrate_atoms": 75, "positions_from_the_learned_potential_A": [[0.01, 12.23, 6.63], [1.95, 2.58, 6.62], [1.95, 2.21, 8.46], [1.94, 0.44, 8.48], [3.89, 2.58, 8.5], [0.01, 12.38, 10.49], [1.94, 2.56, 10.47], [1.95, 2.23, 12.4], [1.95, 0.44, 12.4], [0.0, 2.54, 12.4], [0.0, 0.02, 14.35], [1.95, 2.54, 14.35], [1.95, 2.23, 16.3], [1.95, 0.44, 16.3], [0.0, 2.54, 16.3], [0.0, 0.02, 18.25], [1.95, 2.54, 18.25], [1.95, 2.23, 20.16], [1.95, 0.46, 20.16], [0.0, 2.55, 20.17], [3.89, 0.08, 22.24], [1.95, 2.51, 22.12], [1.93, 2.21, 23.96], [1.95, 0.45, 23.98], [0.01, 2.48, 24.07], [0.01, 3.96, 6.63], [1.95, 6.71, 6.62], [1.95, 6.35, 8.46], [1.94, 4.57, 8.48], [3.89, 6.71, 8.5], [0.01, 4.12, 10.49], [1.94, 6.69, 10.47], [1.95, 6.36, 12.4], [1.95, 4.58, 12.4], [0.0, 6.68, 12.4], [0.0, 4.15, 14.35], [1.95, 6.68, 14.35], [1.95, 6.36, 16.3], [1.95, 4.58, 16.3], [0.0, 6.68, 16.3], [0.0, 4.15, 18.25], [1.95, 6.68, 18.25], [1.95, 6.37, 20.18], [1.95, 4.6, 20.18], [0.0, 6.67, 20.18], [3.89, 4.18, 22.24], [1.95, 6.63, 22.17], [1.95, 6.3, 23.99], [1.95, 4.54, 23.99], [0.0, 6.62, 24.16], [0.01, 8.09, 6.63], [1.95, 10.85, 6.62], [1.95, 10.48, 8.46], [1.94, 8.7, 8.48], [3.89, 10.84, 8.5], [0.01, 8.25, 10.49], [1.94, 10.82, 10.47], [1.95, 10.5, 12.4], [1.95, 8.71, 12.4], [0.0, 10.81, 12.4], [0.0, 8.28, 14.35], [1.95, 10.81, 14.35], [1.95, 10.5, 16.3], [1.95, 8.71, 16.3], [0.0, 10.81, 16.3], [0.0, 8.28, 18.25], [1.95, 10.81, 18.25], [1.94, 10.48, 20.17], [1.95, 8.72, 20.18], [3.9, 10.81, 20.16], [0.0, 8.34, 22.38], [1.95, 10.81, 22.12], [1.94, 10.55, 23.96], [1.95, 8.78, 23.99], [0.0, 10.79, 24.07], [0.0, 6.72, 38.18], [1.95, 6.73, 36.49], [0.01, 5.18, 35.92], [1.95, 5.17, 34.24], [0.0, 6.71, 31.11], [1.95, 6.74, 29.43], [0.0, 5.19, 28.86], [1.95, 5.18, 27.19], [0.0, 9.82, 38.18], [1.95, 9.83, 36.49], [0.01, 8.28, 35.92], [1.95, 8.27, 34.24], [0.01, 9.82, 31.07], [1.96, 9.8, 29.39], [0.01, 8.26, 28.84], [1.95, 8.24, 27.17], [0.0, 0.52, 38.18], [1.95, 0.53, 36.49], [0.01, 11.38, 35.92], [1.95, 11.37, 34.24], [0.0, 0.5, 31.01], [1.95, 0.49, 29.33], [0.0, 11.32, 28.76], [1.95, 11.34, 27.08], [0.0, 3.62, 38.18], [1.95, 3.63, 36.49], [0.01, 2.08, 35.92], [1.95, 2.07, 34.24], [0.0, 3.59, 31.06], [1.95, 3.61, 29.39], [0.0, 2.06, 28.78], [1.95, 2.08, 27.1]], "relaxed_positions_A": [[0.01, 12.23, 6.63], [1.95, 2.58, 6.62], [1.95, 2.21, 8.46], [1.94, 0.44, 8.48], [3.89, 2.58, 8.5], [0.01, 12.38, 10.49], [1.94, 2.56, 10.47], [1.95, 2.23, 12.4], [1.95, 0.44, 12.4], [0.0, 2.54, 12.4], [0.0, 0.02, 14.35], [1.95, 2.54, 14.35], [1.95, 2.23, 16.3], [1.95, 0.44, 16.3], [0.0, 2.54, 16.3], [0.0, 0.02, 18.25], [1.95, 2.54, 18.25], [1.95, 2.23, 20.16], [1.95, 0.46, 20.18], [0.0, 2.54, 20.18], [3.9, 0.09, 22.24], [1.95, 2.51, 22.14], [1.95, 2.23, 23.96], [1.95, 0.46, 24.02], [0.0, 2.51, 24.11], [0.01, 3.96, 6.63], [1.95, 6.71, 6.62], [1.95, 6.35, 8.46], [1.94, 4.57, 8.48], [3.89, 6.71, 8.5], [0.01, 4.12, 10.49], [1.94, 6.69, 10.47], [1.95, 6.36, 12.4], [1.95, 4.58, 12.4], [0.0, 6.68, 12.4], [0.0, 4.15, 14.35], [1.95, 6.68, 14.35], [1.95, 6.36, 16.3], [1.95, 4.58, 16.3], [0.0, 6.68, 16.3], [0.0, 4.15, 18.25], [1.95, 6.68, 18.25], [1.95, 6.37, 20.17], [1.95, 4.6, 20.19], [0.0, 6.67, 20.19], [3.9, 4.19, 22.25], [1.95, 6.65, 22.17], [1.95, 6.34, 23.97], [1.95, 4.58, 24.0], [0.0, 6.65, 24.17], [0.01, 8.09, 6.63], [1.95, 10.85, 6.62], [1.95, 10.48, 8.46], [1.94, 8.7, 8.48], [3.89, 10.84, 8.5], [0.01, 8.25, 10.49], [1.94, 10.82, 10.47], [1.95, 10.5, 12.4], [1.95, 8.71, 12.4], [0.0, 10.81, 12.4], [0.0, 8.28, 14.35], [1.95, 10.81, 14.35], [1.95, 10.5, 16.3], [1.95, 8.71, 16.3], [0.0, 10.81, 16.3], [0.0, 8.28, 18.25], [1.95, 10.81, 18.25], [1.95, 10.48, 20.16], [1.95, 8.72, 20.19], [3.9, 10.81, 20.18], [0.0, 8.36, 22.34], [1.95, 10.81, 22.13], [1.95, 10.56, 23.95], [1.95, 8.78, 24.0], [0.0, 10.8, 24.1], [0.0, 6.71, 38.24], [1.95, 6.72, 36.55], [0.01, 5.18, 35.98], [1.95, 5.17, 34.3], [0.0, 6.72, 31.12], [1.95, 6.74, 29.44], [0.0, 5.2, 28.88], [1.95, 5.17, 27.21], [0.0, 9.81, 38.24], [1.95, 9.82, 36.55], [0.01, 8.27, 35.98], [1.95, 8.26, 34.3], [0.0, 9.82, 31.09], [1.95, 9.78, 29.41], [0.01, 8.25, 28.85], [1.95, 8.26, 27.18], [0.0, 0.51, 38.24], [1.95, 0.52, 36.55], [0.01, 11.37, 35.98], [1.95, 11.36, 34.3], [0.0, 0.51, 31.07], [1.95, 0.5, 29.41], [0.0, 11.33, 28.83], [1.95, 11.36, 27.17], [0.0, 3.61, 38.24], [1.95, 3.62, 36.55], [0.01, 2.08, 35.98], [1.95, 2.07, 34.3], [0.0, 3.61, 31.1], [1.95, 3.65, 29.44], [0.0, 2.08, 28.85], [1.95, 2.08, 27.19]], "largest_force_eV_per_A": 0.071}, "notes_on_the_results": {"known_limit": "Against measurements of liquid metals on crystals with a gap, this method's works of separation did worse than predicting no change. They are those of ideal, clean faces, and can be many times the measured ones, above all on diamond, SiC and nitrides. "}, "run_times": ["structure search with the learned potential PET-MAD and D3 (107 atoms): 257 s on 16 vCPUs (AMD EPYC).", "r²SCAN+rVV10 potentials and edges of a bulk crystal in our DFT code (5 atoms): 4 s on 16 vCPUs (AMD EPYC).", "HSE06 band edges of a bulk crystal in our DFT code (5 atoms): 10 s on 16 vCPUs (AMD EPYC).", "r²SCAN+rVV10 relaxation of a slab in our DFT code, 5 runs (32 to 107 atoms): 33 to 680 s each on 16 vCPUs (AMD EPYC, Intel Xeon).", "r²SCAN+rVV10 single point of a slab in our DFT code, 5 runs (32 to 107 atoms): 76 to 696 s each on 16 vCPUs (Intel Xeon)."]}